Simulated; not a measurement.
{"formula": "Ge3O4", "space_group": "Pbam", "property": "infrared spectrum", "method": {"name": "r²SCAN, from the harmonic vibrations at Γ and the Born charges", "program": "dft", "known_error": "In our tests of r²SCAN on 200 measured infrared and Raman lines of 41 crystals, half of the frequencies were within 1.6% and nine in ten within 7%, soft ones worst, but no intensity was compared with a measurement."}, "notes": ["By symmetry, the optical modes are 6Ag + 6B1g + 3B2g + 3B3g, seen in Raman spectra alone; 3B1u + 7B2u + 7B3u, seen in infrared spectra alone; and 4Au, seen in neither.", "Only a few kinds of bond are examined in naming a mode's motion, so it may also stretch others.", "The lines are at their harmonic, transverse frequencies. Stability away from Γ wasn't calculated. Intensities are areas, averaged over directions and for a mole of the formula as it's written. A relative one has the largest as 100, and is null where symmetry forbids the line. Brackets give the direction of the field that is absorbed. Only the main shares of the kinetic energy are given.", "The remaining notes are on the crystal's structure and ground state.", "The gap in r²SCAN is typically 20 to 30% too narrow, by our tests."], "caution": "The crystal's structure or ground state is in some doubt; see the notes after the results.", "values": {"infrared_active_lines": 17, "strongest_line_cm-1": 375, "its_intensity_km_per_mol": 1989, "total_intensity_km_per_mol": 5905, "highest_polar_longitudinal_frequency_cm-1": 691, "lines": [{"frequency_cm-1": 87, "symmetry": "Ag", "relative_intensity": null, "raman_active": true, "kinetic_energy": "Ge 69%, O 31%"}, {"frequency_cm-1": 93, "symmetry": "B3u (∥ a)", "relative_intensity": 0, "raman_active": false, "kinetic_energy": "Ge 83%, O 17%"}, {"frequency_cm-1": 102, "symmetry": "B2g", "relative_intensity": null, "raman_active": true, "kinetic_energy": "Ge 93%"}, {"frequency_cm-1": 103, "symmetry": "Au", "relative_intensity": null, "raman_active": false, "kinetic_energy": "Ge 84%, O 16%"}, {"frequency_cm-1": 103, "symmetry": "B3g", "relative_intensity": null, "raman_active": true, "kinetic_energy": "Ge 93%"}, {"frequency_cm-1": 106, "symmetry": "B2u (∥ b)", "relative_intensity": 2, "raman_active": false, "kinetic_energy": "Ge 91%"}, {"frequency_cm-1": 133, "symmetry": "B1g", "relative_intensity": null, "raman_active": true, "kinetic_energy": "Ge 67%, O 33%"}, {"frequency_cm-1": 135, "symmetry": "Au", "relative_intensity": null, "raman_active": false, "kinetic_energy": "Ge 87%"}, {"frequency_cm-1": 162, "symmetry": "B1u (∥ c)", "relative_intensity": 0, "raman_active": false, "kinetic_energy": "Ge 92%"}, {"frequency_cm-1": 167, "symmetry": "Ag", "relative_intensity": null, "raman_active": true, "kinetic_energy": "Ge 98%"}, {"frequency_cm-1": 170, "symmetry": "B2u (∥ b)", "relative_intensity": 2, "raman_active": false, "kinetic_energy": "Ge 57%, O 43%"}, {"frequency_cm-1": 186, "symmetry": "B1g", "relative_intensity": null, "raman_active": true, "kinetic_energy": "Ge 89%"}, {"frequency_cm-1": 217, "symmetry": "B3u (∥ a)", "relative_intensity": 0, "raman_active": false, "kinetic_energy": "Ge 68%, O 32%"}, {"frequency_cm-1": 244, "symmetry": "B3u (∥ a)", "relative_intensity": 23, "raman_active": false, "kinetic_energy": "Ge 75%, O 25%"}, {"frequency_cm-1": 250, "symmetry": "B2u (∥ b)", "relative_intensity": 8, "raman_active": false, "kinetic_energy": "Ge 69%, O 31%"}, {"frequency_cm-1": 316, "symmetry": "B1g", "relative_intensity": null, "raman_active": true, "kinetic_energy": "O 76%, Ge 24%"}, {"frequency_cm-1": 370, "symmetry": "Ag", "relative_intensity": null, "raman_active": true, "kinetic_energy": "O 77%, Ge 23%"}, {"frequency_cm-1": 375, "symmetry": "B1u (∥ c)", "relative_intensity": 100, "raman_active": false, "kinetic_energy": "O 77%, Ge 23%", "motion": "stretches Ge–O"}, {"frequency_cm-1": 376, "symmetry": "Au", "relative_intensity": null, "raman_active": false, "kinetic_energy": "O 79%, Ge 21%", "motion": "stretches Ge–O"}, {"frequency_cm-1": 385, "symmetry": "B3u (∥ a)", "relative_intensity": 53, "raman_active": false, "kinetic_energy": "O 75%, Ge 25%", "motion": "stretches Ge–O"}, {"frequency_cm-1": 393, "symmetry": "B2g", "relative_intensity": null, "raman_active": true, "kinetic_energy": "O 100%", "motion": "stretches Ge–O"}, {"frequency_cm-1": 395, "symmetry": "B3g", "relative_intensity": null, "raman_active": true, "kinetic_energy": "O 94%", "motion": "stretches Ge–O"}, {"frequency_cm-1": 396, "symmetry": "Ag", "relative_intensity": null, "raman_active": true, "kinetic_energy": "O 98%"}, {"frequency_cm-1": 400, "symmetry": "B3g", "relative_intensity": null, "raman_active": true, "kinetic_energy": "O 99%", "motion": "stretches Ge–O"}, {"frequency_cm-1": 409, "symmetry": "B2g", "relative_intensity": null, "raman_active": true, "kinetic_energy": "O 93%", "motion": "stretches Ge–O"}, {"frequency_cm-1": 414, "symmetry": "B2u (∥ b)", "relative_intensity": 6, "raman_active": false, "kinetic_energy": "O 56%, Ge 44%"}, {"frequency_cm-1": 444, "symmetry": "B3u (∥ a)", "relative_intensity": 17, "raman_active": false, "kinetic_energy": "O 68%, Ge 32%"}, {"frequency_cm-1": 450, "symmetry": "B2u (∥ b)", "relative_intensity": 45, "raman_active": false, "kinetic_energy": "O 68%, Ge 32%"}, {"frequency_cm-1": 480, "symmetry": "B1u (∥ c)", "relative_intensity": 0, "raman_active": false, "kinetic_energy": "O 92%", "motion": "stretches Ge–O"}, {"frequency_cm-1": 485, "symmetry": "Au", "relative_intensity": null, "raman_active": false, "kinetic_energy": "O 92%", "motion": "stretches Ge–O"}, {"frequency_cm-1": 492, "symmetry": "B1g", "relative_intensity": null, "raman_active": true, "kinetic_energy": "O 91%"}, {"frequency_cm-1": 495, "symmetry": "Ag", "relative_intensity": null, "raman_active": true, "kinetic_energy": "O 95%", "motion": "stretches Ge–O"}, {"frequency_cm-1": 517, "symmetry": "B3u (∥ a)", "relative_intensity": 11, "raman_active": false, "kinetic_energy": "O 68%, Ge 32%", "motion": "stretches Ge–O"}, {"frequency_cm-1": 538, "symmetry": "B2u (∥ b)", "relative_intensity": 3, "raman_active": false, "kinetic_energy": "O 79%, Ge 21%", "motion": "stretches Ge–O"}, {"frequency_cm-1": 593, "symmetry": "B2u (∥ b)", "relative_intensity": 20, "raman_active": false, "kinetic_energy": "O 91%", "motion": "stretches Ge–O"}, {"frequency_cm-1": 613, "symmetry": "B3u (∥ a)", "relative_intensity": 4, "raman_active": false, "kinetic_energy": "O 91%", "motion": "stretches Ge–O"}, {"frequency_cm-1": 638, "symmetry": "B1g", "relative_intensity": null, "raman_active": true, "kinetic_energy": "O 93%", "motion": "stretches Ge–O"}, {"frequency_cm-1": 696, "symmetry": "Ag", "relative_intensity": null, "raman_active": true, "kinetic_energy": "O 98%", "motion": "stretches Ge–O"}, {"frequency_cm-1": 700, "symmetry": "B1g", "relative_intensity": null, "raman_active": true, "kinetic_energy": "O 96%", "motion": "stretches Ge–O"}]}, "structure": {"cell": {"a": 8.448, "b": 7.383, "c": 2.903}, "sites": [["Ge", "2a", 0, 0, 0], ["Ge", "4h", 0.1616, 0.3553, 0.5], ["O", "4g", 0.1638, 0.1777, 0], ["O", "4h", 0.1014, 0.8758, 0.5]], "relaxed_in": "r²SCAN", "starting_structure": "a guess, made by putting other elements into another crystal's structure, and relaxing or resizing it with learned potentials"}, "ground_state": {"method": "r²SCAN", "program": "dft", "energy_above_hull_meV_per_atom": 173, "magnetic_order": "none"}, "notes_on_the_results": {"notes": ["The Born charges, as means over directions and each element's atoms, are 3.15 for Ge and −2.36 for O. A line's dipole needn't follow from the mean Born charges, since their principal values run from 2.05 to 4.33 for Ge and from −3.55 to −1.16 for O.", "The remaining notes are on the crystal's structure and ground state.", "The crystal's relaxation moved far from the starting structure.", "Another structure of this formula, one built by analogy with a form of Pb₃O₄, in space group P4_2/mbc, lies 73 meV per atom below the crystal."]}, "run_times": {"this_property": ["r²SCAN DFPT Γ-point phonons, permittivity and Born charges with their ground state (14 atoms, 84 k-points, further k-points of its own for the field's response): 32 s on 16 vCPUs (AMD EPYC)."]}}